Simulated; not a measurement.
{"series": "Reactions of Rh(Me-amd)(CO)2 in the gas: exchange at Rh–Me-amd", "what_changes": "the other molecule", "about": "These values are gathered from the members' own records, and the series may have further members that aren't given here. A pair of members is compared in the methods that have both. The methods disagree on it if two put it in opposite orders, each by more than any stated margin, and it's otherwise too close to tell if one is within that margin. Signs are counted likewise. A percentage is null where the mean size is within the margin. Agreement between methods doesn't show that they're right.", "quantities": [{"quantity": "the reaction's enthalpy at 298 K, in kJ/mol", "methods_and_checks": ["Single points in def2-TZVPD in PySCF, on ωB97X-D3(BJ) structures (or in a few cases ωB97X-V's) that the learned potential OrbMol-v2 proposed, with harmonic thermal terms. Each is one reaction of free molecules in the gas, which was listed by rule, and the pair may react faster in another way. Against measurements on small molecules, ωB97M-V missed three of our five marks. Its reaction enthalpies are off by 7 kJ/mol on average (8%) in 27 cases with no transition metal, which passed, and by 20 (24%) in 14 with one, which missed. Its 16 rates of abstraction are off threefold on average, which passed. Its 12 other rates are off twentyfold, and their changes between like cases by 106%, which missed. The worst are its only two of transition metals: Ti(NMe2)4 with NH3 is ten million times too slow, for no known reason, and Fe(CO)4 with H2, which changes spin, 20,000 times too fast. Its 20 activation energies are off by 7 kJ/mol (42%), which missed. In that order CCSD(T), which lacks that Ti case, is off by 6%, 16%, elevenfold, eightfold and 21%. Four more cases have no calculated rate. Nearly all the rates are of silanes and germanes, and none is of Mo, W, Ru, Rh or Ir, nor of an exchange between centres, a silylation, an addition to an oxo or a transfer of O."], "members": [{"member": "Rh(Me-amd)(CO)2 + Al(CH3)3 → Rh(CH3)(CO)2 + Al(Me-amd)(CH3)2 (Me-amd is N,N'-dimethylacetamidinate, C4H9N2)", "note": "Its own record has doubts.", "ωB97M-V": -8.2, "PW6B95-D3(BJ)": -11.5, "PBE0-D3(BJ)": -7.6, "r²SCAN-D4": -1.9}, {"member": "Rh(Me-amd)(CO)2 + AlCl3 → RhCl(CO)2 + Al(Me-amd)Cl2 (Me-amd is N,N'-dimethylacetamidinate, C4H9N2)", "note": "Its own record has doubts.", "ωB97M-V": -24.1, "PW6B95-D3(BJ)": -28.7, "PBE0-D3(BJ)": -26.3, "r²SCAN-D4": -17.2}, {"member": "Rh(Me-amd)(CO)2 + AlH3 → RhH(CO)2 + AlH2(Me-amd) (Me-amd is N,N'-dimethylacetamidinate, C4H9N2)", "note": "Its own record has doubts.", "ωB97M-V": -69.7, "PW6B95-D3(BJ)": -72.8, "PBE0-D3(BJ)": -66.9, "r²SCAN-D4": -54.9}, {"member": "Rh(Me-amd)(CO)2 + BH3 → RhH(CO)2 + BH2N(C(CH3)(NCH3))(CH3) (Me-amd is N,N'-dimethylacetamidinate, C4H9N2)", "note": "Its own record has doubts.", "ωB97M-V": -16.0, "PW6B95-D3(BJ)": -27.1, "PBE0-D3(BJ)": -25.1, "r²SCAN-D4": -1.5}, {"member": "Rh(Me-amd)(CO)2 + CH3OH → Rh(CH3O)(CO)2 + HMe-amd (Me-amd is N,N'-dimethylacetamidinate, C4H9N2)", "note": "Its own record has doubts.", "ωB97M-V": 101.1, "PW6B95-D3(BJ)": 99.2, "PBE0-D3(BJ)": 102.3, "r²SCAN-D4": 98.2}, {"member": "Rh(Me-amd)(CO)2 + CH3SH → Rh(CH3S)(CO)2 + HMe-amd (Me-amd is N,N'-dimethylacetamidinate, C4H9N2)", "ωB97M-V": 48.8, "PW6B95-D3(BJ)": 44.4, "PBE0-D3(BJ)": 46.6, "r²SCAN-D4": 53.3}, {"member": "Rh(Me-amd)(CO)2 + GeH4 → RhH(CO)2 + GeH3N(C(CH3)(NCH3))(CH3) (Me-amd is N,N'-dimethylacetamidinate, C4H9N2)", "ωB97M-V": 117.5, "PW6B95-D3(BJ)": 119.8, "PBE0-D3(BJ)": 124.7, "r²SCAN-D4": 143.1}, {"member": "Rh(Me-amd)(CO)2 + HBr → RhBr(CO)2 + HMe-amd (Me-amd is N,N'-dimethylacetamidinate, C4H9N2)", "note": "Its own record has doubts.", "ωB97M-V": 26.0, "PW6B95-D3(BJ)": 23.0, "PBE0-D3(BJ)": 25.1, "r²SCAN-D4": 35.1}, {"member": "Rh(Me-amd)(CO)2 + HCOOH → Rh(HCOO)(CO)2 + HMe-amd (Me-amd is N,N'-dimethylacetamidinate, C4H9N2)", "note": "Its own record has doubts.", "ωB97M-V": 10.3, "PW6B95-D3(BJ)": 12.4, "PBE0-D3(BJ)": 19.8, "r²SCAN-D4": 15.7}, {"member": "Rh(Me-amd)(CO)2 + HCl → RhCl(CO)2 + HMe-amd (Me-amd is N,N'-dimethylacetamidinate, C4H9N2)", "note": "Its own record has doubts.", "ωB97M-V": 43.8, "PW6B95-D3(BJ)": 41.8, "PBE0-D3(BJ)": 44.2, "r²SCAN-D4": 51.4}, {"member": "Rh(Me-amd)(CO)2 + HI → RhI(CO)2 + HMe-amd (Me-amd is N,N'-dimethylacetamidinate, C4H9N2)", "note": "Its own record has doubts.", "ωB97M-V": 15.9, "PW6B95-D3(BJ)": 10.1, "PBE0-D3(BJ)": 11.7, "r²SCAN-D4": 23.8}, {"member": "Rh(Me-amd)(CO)2 + N2H4 → Rh(NH2NH)(CO)2 + HMe-amd (Me-amd is N,N'-dimethylacetamidinate, C4H9N2)", "note": "Its own record has doubts.", "ωB97M-V": 39.2, "PW6B95-D3(BJ)": 35.0, "PBE0-D3(BJ)": 36.3, "r²SCAN-D4": 31.3}, {"member": "Rh(Me-amd)(CO)2 + PH3 → Rh(PH2)(CO)2 + HMe-amd (Me-amd is N,N'-dimethylacetamidinate, C4H9N2)", "ωB97M-V": 89.6, "PW6B95-D3(BJ)": 81.2, "PBE0-D3(BJ)": 79.0, "r²SCAN-D4": 88.9}, {"member": "Rh(Me-amd)(CO)2 + Si2H6 → Rh(SiH3)(CO)2 + SiH3N(C(CH3)(NCH3))(CH3) (Me-amd is N,N'-dimethylacetamidinate, C4H9N2)", "note": "Its own record has doubts.", "ωB97M-V": 16.8, "PW6B95-D3(BJ)": 18.9, "PBE0-D3(BJ)": 31.6, "r²SCAN-D4": 45.2}, {"member": "Rh(Me-amd)(CO)2 + Si2H6 → RhH(CO)2 + CH3NC(CH3)N(CH3)SiH2SiH3 (Me-amd is N,N'-dimethylacetamidinate, C4H9N2)", "ωB97M-V": 68.1, "PW6B95-D3(BJ)": 70.5, "PBE0-D3(BJ)": 76.5, "r²SCAN-D4": 95.6}, {"member": "Rh(Me-amd)(CO)2 + SiH2Cl2 → RhCl(CO)2 + SiH2ClN(C(CH3)(NCH3))(CH3) (Me-amd is N,N'-dimethylacetamidinate, C4H9N2)", "note": "Its own record has doubts.", "ωB97M-V": 58.5, "PW6B95-D3(BJ)": 52.4, "PBE0-D3(BJ)": 55.6, "r²SCAN-D4": 67.8}, {"member": "Rh(Me-amd)(CO)2 + SiH3N(CH3)2 → Rh(N(CH3)2)(CO)2 + SiH3N(C(CH3)(NCH3))(CH3) (Me-amd is N,N'-dimethylacetamidinate, C4H9N2)", "ωB97M-V": 116.9, "PW6B95-D3(BJ)": 106.4, "PBE0-D3(BJ)": 106.0, "r²SCAN-D4": 100.3}, {"member": "Rh(Me-amd)(CO)2 + SiH4 → Rh(SiH3)(CO)2 + HMe-amd (Me-amd is N,N'-dimethylacetamidinate, C4H9N2)", "note": "Its own record has doubts.", "ωB97M-V": 70.8, "PW6B95-D3(BJ)": 66.6, "PBE0-D3(BJ)": 69.0, "r²SCAN-D4": 88.5}, {"member": "Rh(Me-amd)(CO)2 + Zn(C2H5)2 → Rh(C2H5)(CO)2 + Zn(Me-amd)(C2H5) (Me-amd is N,N'-dimethylacetamidinate, C4H9N2)", "note": "Its own record has doubts.", "ωB97M-V": 18.1, "PW6B95-D3(BJ)": 15.1, "PBE0-D3(BJ)": 19.1, "r²SCAN-D4": 22.0}], "agreement": {"margin": 4.0, "all methods": {"on_each_member's_sign": {"agree": 17, "disagree": 0, "too_close_to_tell": 2}, "on_each_pair's_order": {"agree": 154, "disagree": 4, "too_close_to_tell": 13}}, "PW6B95-D3(BJ) against ωB97M-V": {"on_each_member's_sign": {"agree": 19, "disagree": 0}, "on_each_pair's_order": {"agree": 162, "disagree": 0, "too_close_to_tell": 9}, "mean_difference": -3.51, "mean_absolute_difference_as_percent_of_the_mean_size": 8.8, "mean_absolute_difference_in_changes_between_members_as_percent_of_their_mean_size": 7.8}, "PBE0-D3(BJ) against ωB97M-V": {"on_each_member's_sign": {"agree": 19, "disagree": 0}, "on_each_pair's_order": {"agree": 159, "disagree": 2, "too_close_to_tell": 10}, "mean_difference": -0.0947, "mean_absolute_difference_as_percent_of_the_mean_size": 9.8, "mean_absolute_difference_in_changes_between_members_as_percent_of_their_mean_size": 13.1}, "r²SCAN-D4 against ωB97M-V": {"on_each_member's_sign": {"agree": 17, "disagree": 0, "too_close_to_tell": 2}, "on_each_pair's_order": {"agree": 157, "disagree": 3, "too_close_to_tell": 11}, "mean_difference": 8.49, "mean_absolute_difference_as_percent_of_the_mean_size": 22.7, "mean_absolute_difference_in_changes_between_members_as_percent_of_their_mean_size": 22.5}}}, {"quantity": "the enthalpy of the fastest path's highest saddle over the free reactants at 298 K, in kJ/mol", "methods_and_checks": ["Single points in def2-TZVPD in PySCF, on ωB97X-D3(BJ) structures (or in a few cases ωB97X-V's) that the learned potential OrbMol-v2 proposed, with harmonic thermal terms. Each is one reaction of free molecules in the gas, which was listed by rule, and the pair may react faster in another way. Against measurements on small molecules, ωB97M-V missed three of our five marks. Its reaction enthalpies are off by 7 kJ/mol on average (8%) in 27 cases with no transition metal, which passed, and by 20 (24%) in 14 with one, which missed. Its 16 rates of abstraction are off threefold on average, which passed. Its 12 other rates are off twentyfold, and their changes between like cases by 106%, which missed. The worst are its only two of transition metals: Ti(NMe2)4 with NH3 is ten million times too slow, for no known reason, and Fe(CO)4 with H2, which changes spin, 20,000 times too fast. Its 20 activation energies are off by 7 kJ/mol (42%), which missed. In that order CCSD(T), which lacks that Ti case, is off by 6%, 16%, elevenfold, eightfold and 21%. Four more cases have no calculated rate. Nearly all the rates are of silanes and germanes, and none is of Mo, W, Ru, Rh or Ir, nor of an exchange between centres, a silylation, an addition to an oxo or a transfer of O."], "members": [{"member": "Rh(Me-amd)(CO)2 + Al(CH3)3 → Rh(CH3)(CO)2 + Al(Me-amd)(CH3)2 (Me-amd is N,N'-dimethylacetamidinate, C4H9N2)", "note": "Its own record has doubts.", "ωB97M-V": -58.3, "PW6B95-D3(BJ)": -53.1, "PBE0-D3(BJ)": -51.7, "r²SCAN-D4": -53.8}, {"member": "Rh(Me-amd)(CO)2 + AlCl3 → RhCl(CO)2 + Al(Me-amd)Cl2 (Me-amd is N,N'-dimethylacetamidinate, C4H9N2)", "note": "Its own record has doubts.", "ωB97M-V": -120.1, "PW6B95-D3(BJ)": -117.5, "PBE0-D3(BJ)": -113.2, "r²SCAN-D4": -103.2}, {"member": "Rh(Me-amd)(CO)2 + BH3 → RhH(CO)2 + BH2N(C(CH3)(NCH3))(CH3) (Me-amd is N,N'-dimethylacetamidinate, C4H9N2)", "note": "Its own record has doubts.", "ωB97M-V": -122.2, "PW6B95-D3(BJ)": -114.9, "PBE0-D3(BJ)": -121.5, "r²SCAN-D4": -114.4}, {"member": "Rh(Me-amd)(CO)2 + CH3OH → Rh(CH3O)(CO)2 + HMe-amd (Me-amd is N,N'-dimethylacetamidinate, C4H9N2)", "note": "Its own record has doubts.", "ωB97M-V": 15.0, "PW6B95-D3(BJ)": 19.9, "PBE0-D3(BJ)": 16.8, "r²SCAN-D4": 9.7}, {"member": "Rh(Me-amd)(CO)2 + CH3SH → Rh(CH3S)(CO)2 + HMe-amd (Me-amd is N,N'-dimethylacetamidinate, C4H9N2)", "ωB97M-V": 17.5, "PW6B95-D3(BJ)": 18.7, "PBE0-D3(BJ)": 12.9, "r²SCAN-D4": 9.1}, {"member": "Rh(Me-amd)(CO)2 + GeH4 → RhH(CO)2 + GeH3N(C(CH3)(NCH3))(CH3) (Me-amd is N,N'-dimethylacetamidinate, C4H9N2)", "ωB97M-V": 56.4, "PW6B95-D3(BJ)": 57.6, "PBE0-D3(BJ)": 54.0, "r²SCAN-D4": 55.8}, {"member": "Rh(Me-amd)(CO)2 + HCOOH → Rh(HCOO)(CO)2 + HMe-amd (Me-amd is N,N'-dimethylacetamidinate, C4H9N2)", "note": "Its own record has doubts.", "ωB97M-V": -1.5, "PW6B95-D3(BJ)": 8.2, "PBE0-D3(BJ)": -1.0, "r²SCAN-D4": -7.1}, {"member": "Rh(Me-amd)(CO)2 + HCl → RhCl(CO)2 + HMe-amd (Me-amd is N,N'-dimethylacetamidinate, C4H9N2)", "note": "Its own record has doubts.", "ωB97M-V": -22.8, "PW6B95-D3(BJ)": -18.4, "PBE0-D3(BJ)": -28.7, "r²SCAN-D4": -26.8}, {"member": "Rh(Me-amd)(CO)2 + N2H4 → Rh(NH2NH)(CO)2 + HMe-amd (Me-amd is N,N'-dimethylacetamidinate, C4H9N2)", "note": "Its own record has doubts.", "ωB97M-V": -20.7, "PW6B95-D3(BJ)": -14.1, "PBE0-D3(BJ)": -30.8, "r²SCAN-D4": -37.5}, {"member": "Rh(Me-amd)(CO)2 + PH3 → Rh(PH2)(CO)2 + HMe-amd (Me-amd is N,N'-dimethylacetamidinate, C4H9N2)", "ωB97M-V": 35.6, "PW6B95-D3(BJ)": 33.8, "PBE0-D3(BJ)": 16.1, "r²SCAN-D4": 22.2}, {"member": "Rh(Me-amd)(CO)2 + Si2H6 → RhH(CO)2 + CH3NC(CH3)N(CH3)SiH2SiH3 (Me-amd is N,N'-dimethylacetamidinate, C4H9N2)", "ωB97M-V": 37.3, "PW6B95-D3(BJ)": 36.2, "PBE0-D3(BJ)": 33.6, "r²SCAN-D4": 37.7}, {"member": "Rh(Me-amd)(CO)2 + SiH2Cl2 → RhCl(CO)2 + SiH2ClN(C(CH3)(NCH3))(CH3) (Me-amd is N,N'-dimethylacetamidinate, C4H9N2)", "note": "Its own record has doubts.", "ωB97M-V": 16.5, "PW6B95-D3(BJ)": 22.4, "PBE0-D3(BJ)": 20.9, "r²SCAN-D4": 31.8}, {"member": "Rh(Me-amd)(CO)2 + SiH3N(CH3)2 → Rh(N(CH3)2)(CO)2 + SiH3N(C(CH3)(NCH3))(CH3) (Me-amd is N,N'-dimethylacetamidinate, C4H9N2)", "ωB97M-V": 12.0, "PW6B95-D3(BJ)": 20.3, "PBE0-D3(BJ)": 17.2, "r²SCAN-D4": 10.0}, {"member": "Rh(Me-amd)(CO)2 + Zn(C2H5)2 → Rh(C2H5)(CO)2 + Zn(Me-amd)(C2H5) (Me-amd is N,N'-dimethylacetamidinate, C4H9N2)", "note": "Its own record has doubts.", "ωB97M-V": -5.0, "PW6B95-D3(BJ)": -2.1, "PBE0-D3(BJ)": -3.2, "r²SCAN-D4": -12.0}], "agreement": {"margin": 4.0, "all methods": {"on_each_member's_sign": {"agree": 12, "disagree": 1, "too_close_to_tell": 1}, "on_each_pair's_order": {"agree": 77, "disagree": 3, "too_close_to_tell": 11}}, "PW6B95-D3(BJ) against ωB97M-V": {"on_each_member's_sign": {"agree": 12, "disagree": 0, "too_close_to_tell": 2}, "on_each_pair's_order": {"agree": 81, "disagree": 0, "too_close_to_tell": 10}, "mean_difference": 4.09, "mean_absolute_difference_as_percent_of_the_mean_size": 11.7, "mean_absolute_difference_in_changes_between_members_as_percent_of_their_mean_size": 6.8}, "PBE0-D3(BJ) against ωB97M-V": {"on_each_member's_sign": {"agree": 12, "disagree": 0, "too_close_to_tell": 2}, "on_each_pair's_order": {"agree": 77, "disagree": 2, "too_close_to_tell": 12}, "mean_difference": -1.31, "mean_absolute_difference_as_percent_of_the_mean_size": 13.7, "mean_absolute_difference_in_changes_between_members_as_percent_of_their_mean_size": 13.4}, "r²SCAN-D4 against ωB97M-V": {"on_each_member's_sign": {"agree": 13, "disagree": 0, "too_close_to_tell": 1}, "on_each_pair's_order": {"agree": 81, "disagree": 1, "too_close_to_tell": 9}, "mean_difference": -1.3, "mean_absolute_difference_as_percent_of_the_mean_size": 20.0, "mean_absolute_difference_in_changes_between_members_as_percent_of_their_mean_size": 18.9}}}]}